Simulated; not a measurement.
{"formula": "BaV2O2F8", "space_group": "P-1", "property": "effective masses", "method": {"name": "r²SCAN+rVV10 without spin–orbit coupling or phonons, as the bare bands' conductivity masses, averaged over each edge's carriers at 300 K", "program": "The DFT code and BoltzTraP2 26.3.1"}, "notes": ["A carrier's mass is the harmonic mean over directions.", "The distance to the next band is the least at one k-point, among the states within 0.1 eV of the edge.", "A density-of-states mass gives the effective density of states at 300 K, and can lie under the conductivity mass where a band isn't parabolic.", "Coordinates of k are in the reciprocal axes of the conventional cell.", "The remaining notes are on the crystal's structure and ground state.", "In our tests on thirteen oxides of pentavalent V, the gap in r²SCAN was from 13% narrower than the measured one to 30% wider, and more often wider."], "caution": "Some of these results are doubtful; see the notes after them.", "values": {"electron_mass_mₑ": 15, "electron_masses_by_direction_mₑ": {"at 8° from b": 8.9, "at 10° from the normal to the bc plane": 17, "at 26° from c": 41}, "electron_density_of_states_mass_mₑ": 11, "effective_density_of_conduction_states_at_300_K_per_cm3": 9e+20, "conduction_bottom_at": "zone-boundary point k = (0.5, 0, −0.5)", "distance_to_the_next_conduction_band_eV": 0.0, "hole_mass_mₑ": 8.9, "hole_masses_by_direction_mₑ": {"at 15° from [110]": 4.4, "at 11° from [1−1−1]": 15, "at 19° from [101]": 22}, "hole_density_of_states_mass_mₑ": 13, "effective_density_of_valence_states_at_300_K_per_cm3": 1.2e+21, "valence_top_at": "near k = (0.23, 0.37, −0.47)", "distance_to_the_next_valence_band_eV": 0.03}, "structure": {"cell": {"a": 4.838, "b": 5.926, "c": 6.603, "alpha": 107.63, "beta": 107.34, "gamma": 93.85}, "sites": [["Ba", "1a", 0, 0, 0], ["V", "2i", 0.3256, 0.3494, 0.7151], ["O", "2i", 0.3539, 0.2678, 0.4745], ["F", "2i", -0.0325, 0.2023, 0.6722], ["F", "2i", 0.1896, 0.626, 0.7365], ["F", "2i", 0.3119, 0.4667, 0.0977], ["F", "2i", 0.5414, 0.8891, 0.1761]], "relaxed_in": "r²SCAN+rVV10", "starting_structure": "a guess, made by putting other elements into another crystal's structure, and relaxing or resizing it with learned potentials"}, "ground_state": {"method": "r²SCAN+rVV10", "program": "dft", "energy_above_hull_meV_per_atom": 0, "magnetic_order": "none"}, "notes_on_the_results": {"notes": ["The remaining notes are on the crystal's structure and ground state.", "The crystal's strongest bonds, judged by their lengths, formed layers before its relaxation, and now form a three-dimensional network."], "on_the_method": {"known_error": "We have no test on bands as narrow as its electrons' and holes', whose masses depend strongly on the functional, and whose real carriers often hop as small polarons."}}, "run_times": {"this_property": ["r²SCAN+rVV10 single point with band energies, 4 runs (13 atoms, 48 k-points): from 8 s (bands at 170 k-points) to 21 s (bands at 320 k-points) on 16 vCPUs (AMD EPYC), summing to 60 s.", "r²SCAN+rVV10 single point with band energies, 2 runs (13 atoms, 48 k-points): 10 s (bands at 1 k-point) and 21 s (bands at 14 k-points) on 4 vCPUs.", "BoltzTraP2, band interpolation and Boltzmann transport (13 atoms, 6 bands, 452 irreducible k-points): 11 s on 4 vCPUs (Intel Xeon).", "Together these used 19 vCPU-minutes."]}}